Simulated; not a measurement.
{"formula": "Cu2MgSn3S8", "space_group": "R-3m", "property": "band gap", "method": {"name": "HSE06, without phonons or spin–orbit coupling, but for the values that name the coupling", "program": "dft", "known_error": "In our tests on 80 compounds of Cu or Ag, HSE06 missed the measured gap by 0.35 eV on average, and was usually too narrow."}, "notes": ["HSE06's band edges were sought on its k-mesh, at points where the ground state's bands lie at or near their edges, and where its own levels pointed to a narrower gap. So a place that symmetry doesn't fix is usually taken from those bands, and is only rough.", "The change that spin–orbit coupling makes to the gap is from HSE06 made self-consistent with it.", "Coordinates of k are in the reciprocal axes of the conventional cell."], "caution": "The crystal's structure or ground state is in some doubt; see the notes after the results.", "structure": {"cell": {"a": 7.408, "c": 17.951}, "sites": [["Cu", "6c", 0, 0, 0.388], ["Mg", "3a", 0, 0, 0], ["Sn", "9d", 0.5, 0, 0.5], ["S", "6c", 0, 0, 0.2509], ["S", "18h", 0.1606, 0.8394, 0.0849]], "relaxed_in": "r²SCAN", "starting_structure": "a guess, made by putting other elements into another crystal's structure, and relaxing or resizing it with learned potentials"}, "values": {"band_gap_eV": 1.4, "gap_type": "indirect", "valence_top_at": "near k = (0.17, 0, 0.79)", "conduction_bottom_at": "Γ", "least_direct_gap_eV": 1.48, "least_direct_gap_at": "Γ", "band_gap_with_spin_orbit_eV": 1.4, "least_direct_gap_with_spin_orbit_eV": 1.48}, "measured": ["Measured on Cu2MgSn3S8 (cubic, Fd-3m): band gap 1.65 eV (powder)."], "ground_state": {"method": "r²SCAN", "program": "dft", "energy_above_hull_meV_per_atom": 0, "band_gap_eV": 0.76, "band_gap_with_spin_orbit_eV": 0.76, "magnetic_order": "none"}, "notes_on_the_results": {"notes": ["The remaining notes are on the crystal's structure and ground state.", "The crystal's relaxation moved far from the starting structure."]}, "run_times": {"this_property": ["HSE06 single point with band energies, 2 runs (14 atoms): 21 s (16 k-points, bands at 1 k-point) and 38 s (4×4×4 k-mesh, bands at 2 k-points) on 16 vCPUs (AMD EPYC).", "HSE06+SOC single point with band energies (14 atoms, 16 k-points, bands at 1 k-point): 93 s on 16 vCPUs (AMD EPYC).", "Together these used 41 vCPU-minutes."]}}